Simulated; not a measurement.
{"material": "I4/mcm Ta₂Ni(110) on Cmc2₁ Si₂N₂O(010)", "family": "metals on semiconductors and insulators", "design": {"substrate": "Si2N2O", "film": "Ta2Ni", "fit": 1}, "method": "One abrupt interface between two stoichiometric slabs in vacuum, at 0 K, with the film strained to the substrate. Indices are on the axes of each space group's standard setting. Each crystal was relaxed beforehand in r²SCAN+rVV10 in VASP. The learned potential PET-MAD ranked its faces and endings, and with D3 chose the arrangement, and but for magnetic metals and some other magnets set the film's thinning and inner displacements and each slab's far face, which DFT holds as they are. r²SCAN+rVV10 in our DFT code (PAW, 480 eV, dipole correction) relaxed up to 6 Å on each side of the interface, and the same atoms of each slab alone, for up to three pairs of endings. The values are those of the pair with the highest work of separation less the cost of its two cuts, which is the potential's less what the bare slabs gain in DFT. Band edges are those of the unstrained bulk crystals in HSE06, plus any spin–orbit shift from r²SCAN in VASP, lined up by the atoms' potentials in each slab's middle, and followed to the interface along any field there.", "check_against_measurements": {"summary": "The barriers were compared with published measurements on 249 pairs, whatever face was measured and with a pair's two barriers related by its measured gap, and were 0.45 eV off for electrons and 0.53 for holes (root mean square), with the largest misses on wide gaps. Their differences between two substrates under one metal beat predicting none, though for electrons only narrowly without the gaps of over 5 eV, but those between two metals on one substrate didn't: they were 0.44 eV off against 0.38, though 70% of those measured at 0.2 eV or more had the right sign. The works were compared with those of 62 pairs, mostly from liquid drops on ceramics or glass and then raised by 28% (the median by which the solid metals' calculated surface energies exceed their liquids' measured surface tensions), and were 0.76 J/m² too high on average, most of all on nitrides, SiC and diamond, and their differences were worse than predicting none (1.04 against 0.54 J/m²). The dipole is unchecked. Where two metals' barriers were calculated to differ by 0.65 eV or more, the measured difference was typically a third of that, so a ranking of metals is the calculation's, and may not hold in real contacts. The 25 electron barriers that were calculated at 0.6 eV or less, with 1.5 eV or more for holes, were 0.5 eV too low on average. About a fifth of the library was added after this comparison: most of its magnets, ordered alloys and semimetals, every crystal of over 24 atoms, and those with Pr, Nd or a noble gas. Eleven electron barriers with those metals, seven of them Cr's, were then 0.77 eV off, or 0.43 without Cr on BN, which was 2.2 eV too low. Three more were stopped unfinished.", "properties": {"electron barrier": {"bar": "missed, with an error in a change of substrate of 0.63 eV, against a bar of 0.40 and 1.31 for predicting no change", "least_change_taken_as_resolved": "0.65 eV"}, "hole barrier": {"bar": "missed, with an error in a change of substrate of 0.80 eV, against a bar of 0.40 and 1.71 for predicting no change", "least_change_taken_as_resolved": "0.8 eV"}}, "failed": {"a barrier's change between two metals on one substrate": "an error of 0.44 eV, against a bar of 0.40 and 0.38 for predicting no change", "work of separation": "an error in a change of 1.04 J/m², against a bar of 0.45 and 0.54 for predicting no change"}}, "known_limit": "Against measurements of liquid metals on crystals with a gap, this method's works of separation did worse than predicting no change. They are those of ideal, clean faces, and can be many times the measured ones, above all on diamond, SiC and nitrides.", "warnings": ["Nothing tests how far the two crystals would react in time, or whether this interface could be grown. Other faces, endings or oxygen contents can give very different values."], "substrate": {"formula": "Si2N2O", "space_group": "Cmc2_1", "lattice_lengths_A": [8.874, 5.489, 4.849], "face": "(010)", "cells_in_the_ending": 1, "outer_planes_before_relaxing": "Si₂N₂, O at 0.5 Å, O at 0.9 Å, Si₂N₂ at 1.3 Å", "on_the_relaxed_bare_face": "each element's outermost atom lies at a depth of 0.0 Å for N, 0.0 Å for O and 0.4 Å for Si", "hse06_gap_eV": 6.65, "r2scan_rvv10_gap_without_spin_orbit_coupling_eV": 5.54, "spin_orbit_coupling_included": false, "bare_ionisation_energy_eV": 7.91, "bare_electron_affinity_eV": 1.26}, "film": {"formula": "Ta2Ni", "space_group": "I4/mcm", "lattice_lengths_A": [6.167, 6.167, 4.831], "face": "(110)", "cells_in_the_ending": 1, "outer_planes_before_relaxing": "Ta₂, Ta at 1.4 Å, Ni₂ at 2.2 Å, Ta at 3.0 Å", "on_the_relaxed_bare_face": "each element's outermost atom lies at a depth of 0.0 Å for Ta and 2.0 Å for Ni", "note": "The lattice lengths are the unstrained crystal's, and the bare levels the strained film's.", "bare_work_function_eV": 3.94}, "fit": "2 cells of Ta₂Ni(110) on 1 of Si₂N₂O(010), with [001] along [001], in 43.0 Å² and 106 atoms; the film is strained by +1.8% and +0.4% in the plane and −0.9% along its normal", "values": {"electron_barrier_eV": 4.04, "hole_barrier_eV": 2.61, "work_of_separation_J_per_m2": 3.91, "shortest_distance_across_A": 2.18, "interface_dipole_eV": -1.36}, "standard_errors": {}, "definitions": {"electron_barrier_eV": "The substrate's conduction edge less the Fermi level.", "hole_barrier_eV": "The Fermi level less the substrate's valence edge.", "work_of_separation_J_per_m2": "The energy to part the interface into two relaxed slabs, with the film still strained.", "shortest_distance_across_A": "The shortest distance between an atom of the substrate and one of the film.", "interface_dipole_eV": "How far joining raises the film's levels against the substrate's, from where a common vacuum level puts them."}, "search": ["the learned potential PET-MAD, with D3's dispersion, relaxed 48 placings of 6 pairs of endings, and has a work of separation of 3.88 J/m² for this one", "Si₂N₂O ends, before relaxing and in one cell of its face, in Si₂N₂, O at 0.5 Å, O at 0.9 Å, Si₂N₂ at 1.3 Å", "Ta₂Ni ends, before relaxing and in one cell of its face, in Ta₂, Ta at 1.4 Å, Ni₂ at 2.2 Å, Ta at 3.0 Å"], "other_endings": ["in the same DFT with Ta₂Ni ending in Ta, Ni₂ at 0.8 Å, Ta at 1.6 Å, Ta₂ at 3.0 Å, which ranks 0.56 J/m² behind: electron barrier 3.47 eV, hole barrier 3.18 eV, dipole −0.74 eV and work of separation 3.36 J/m², with a bare work function of 3.99 eV for Ta₂Ni and Ni–N nearest across (its joined cell's furthest atom, of O, moved 0.42 Å)", "in the same DFT with Si₂N₂O ending in O, Si₂N₂ at 0.4 Å, Si₂N₂ at 1.9 Å, O at 2.3 Å, which ranks 0.57 J/m² behind: electron barrier 3.81 eV, hole barrier 2.84 eV, dipole −0.63 eV and work of separation 3.54 J/m², with a bare ionisation energy of 7.41 eV for Si₂N₂O and Ta–N nearest across (its joined cell's furthest atom, of O, moved 0.42 Å)"], "bonding": "shortest distance across 2.18 Å (Ta–N, the film's atom first); contacts within 1.17 times their covalent radii and 0.7 Å of both atoms' shortest: Ta–N 9.3 per nm² at 2.18–2.26 Å, Ta–Si 9.3 per nm² at 2.65–2.77 Å", "structure": {"cell_A": [[4.849, 0.0, 0.0], [0.0, 8.874, 0.0], [0.0, 0.0, 44.8]], "symbols": "N N Si Si O O Si Si N N N N Si Si O O Si Si N N N N Si Si O O Si Si N N N N Si Si O O Si Si N N N N Si Si O O Si Si N N N N Si Si O O Si Si N N N N Si Si O O Si Si N N Ta Ni Ni Ta Ta Ta Ta Ni Ni Ta Ta Ta Ta Ni Ni Ta Ta Ta Ta Ni Ni Ta Ta Ta Ta Ni Ni Ta Ta Ta Ta Ni Ni Ta Ta Ta", "substrate_atoms": 70, "positions_from_the_learned_potential_A": [[3.15, 6.3, 7.05], [3.15, 2.57, 7.05], [4.65, 5.89, 7.41], [4.65, 2.98, 7.41], [0.42, 4.44, 7.04], [2.53, 0.0, 7.95], [2.44, 7.27, 8.22], [2.44, 1.61, 8.22], [0.77, 6.82, 8.43], [0.77, 2.06, 8.43], [3.17, 1.9, 9.8], [3.17, 6.98, 9.8], [4.85, 1.57, 9.93], [4.85, 7.3, 9.93], [0.31, 8.87, 10.17], [2.67, 4.44, 10.67], [2.43, 2.86, 11.02], [2.43, 6.02, 11.02], [0.75, 2.5, 11.17], [0.75, 6.38, 11.17], [3.17, 6.37, 12.53], [3.17, 2.51, 12.53], [4.85, 6.0, 12.68], [4.85, 2.87, 12.68], [0.25, 4.44, 13.02], [2.68, 0.0, 13.42], [2.42, 7.31, 13.76], [2.42, 1.57, 13.76], [0.75, 6.94, 13.91], [0.75, 1.93, 13.91], [3.17, 1.93, 15.28], [3.17, 6.94, 15.28], [4.85, 1.57, 15.42], [4.85, 7.31, 15.42], [0.25, 0.0, 15.77], [2.68, 4.44, 16.17], [2.42, 2.87, 16.51], [2.42, 6.0, 16.51], [0.75, 2.51, 16.66], [0.75, 6.37, 16.66], [3.17, 6.37, 18.02], [3.17, 2.51, 18.02], [4.85, 6.0, 18.17], [4.85, 2.87, 18.17], [0.25, 4.44, 18.51], [2.68, 0.0, 18.91], [2.42, 7.31, 19.25], [2.42, 1.57, 19.25], [0.75, 6.94, 19.4], [0.75, 1.93, 19.4], [3.18, 1.94, 20.76], [3.18, 6.94, 20.76], [4.85, 1.56, 20.91], [4.84, 7.31, 20.91], [0.24, 8.87, 21.23], [2.64, 4.44, 21.67], [2.42, 2.86, 21.99], [2.42, 6.01, 21.99], [0.76, 2.47, 22.16], [0.76, 6.41, 22.16], [3.19, 6.39, 23.49], [3.19, 2.48, 23.49], [0.0, 6.01, 23.67], [0.0, 2.86, 23.67], [0.25, 4.44, 23.91], [2.19, 8.87, 23.92], [2.42, 7.43, 24.66], [2.42, 1.44, 24.66], [0.8, 6.76, 25.02], [0.8, 2.12, 25.02], [1.89, 4.44, 37.76], [0.68, 2.22, 37.31], [3.1, 2.22, 37.31], [4.32, 4.44, 36.46], [1.89, 3.04, 35.13], [1.89, 5.84, 35.13], [4.32, 4.44, 33.76], [3.11, 2.22, 33.01], [0.68, 2.22, 33.01], [1.89, 4.44, 32.23], [4.32, 3.04, 30.87], [4.32, 5.84, 30.87], [1.89, 4.44, 29.47], [0.68, 2.21, 28.73], [3.11, 2.21, 28.73], [4.29, 4.44, 27.89], [1.87, 3.03, 26.69], [1.88, 5.85, 26.7], [4.32, 0.01, 37.76], [3.1, 6.66, 37.31], [0.68, 6.66, 37.31], [1.89, 0.0, 36.46], [4.32, 7.47, 35.13], [4.31, 1.4, 35.13], [1.89, 0.0, 33.76], [0.68, 6.66, 33.01], [3.11, 6.66, 33.01], [4.32, 0.0, 32.23], [1.9, 7.48, 30.87], [1.89, 1.4, 30.87], [4.32, 0.0, 29.46], [3.11, 6.66, 28.73], [0.68, 6.66, 28.73], [1.91, 0.0, 27.89], [4.31, 7.48, 26.62], [4.31, 1.39, 26.62]], "relaxed_positions_A": [[3.15, 6.3, 7.05], [3.15, 2.57, 7.05], [4.65, 5.89, 7.41], [4.65, 2.98, 7.41], [0.42, 4.44, 7.04], [2.53, 0.0, 7.95], [2.44, 7.27, 8.22], [2.44, 1.61, 8.22], [0.77, 6.82, 8.43], [0.77, 2.06, 8.43], [3.17, 1.9, 9.8], [3.17, 6.98, 9.8], [4.85, 1.57, 9.93], [4.85, 7.3, 9.93], [0.31, 8.87, 10.17], [2.67, 4.44, 10.67], [2.43, 2.86, 11.02], [2.43, 6.02, 11.02], [0.75, 2.5, 11.17], [0.75, 6.38, 11.17], [3.17, 6.37, 12.53], [3.17, 2.51, 12.53], [4.85, 6.0, 12.68], [4.85, 2.87, 12.68], [0.25, 4.44, 13.02], [2.68, 0.0, 13.42], [2.42, 7.31, 13.76], [2.42, 1.57, 13.76], [0.75, 6.94, 13.91], [0.75, 1.93, 13.91], [3.17, 1.93, 15.28], [3.17, 6.94, 15.28], [4.85, 1.57, 15.42], [4.85, 7.31, 15.42], [0.25, 0.0, 15.77], [2.68, 4.44, 16.17], [2.42, 2.87, 16.51], [2.42, 6.0, 16.51], [0.75, 2.51, 16.66], [0.75, 6.37, 16.66], [3.17, 6.37, 18.02], [3.17, 2.51, 18.02], [4.85, 6.0, 18.17], [4.85, 2.87, 18.17], [0.25, 4.44, 18.51], [2.68, 0.0, 18.91], [2.42, 7.31, 19.25], [2.42, 1.57, 19.25], [0.75, 6.94, 19.4], [0.75, 1.93, 19.4], [3.18, 1.93, 20.76], [3.18, 6.94, 20.76], [4.85, 1.56, 20.92], [4.85, 7.31, 20.92], [0.24, 8.87, 21.25], [2.64, 4.44, 21.63], [2.42, 2.87, 21.99], [2.42, 6.01, 21.99], [0.76, 2.47, 22.17], [0.75, 6.4, 22.17], [3.18, 6.36, 23.5], [3.18, 2.51, 23.5], [0.0, 6.0, 23.67], [0.0, 2.87, 23.67], [0.29, 4.44, 23.95], [2.29, 8.87, 23.95], [2.42, 7.41, 24.67], [2.42, 1.47, 24.67], [0.78, 6.8, 25.02], [0.78, 2.07, 25.02], [1.88, 4.44, 37.82], [0.67, 2.22, 37.37], [3.09, 2.22, 37.37], [4.31, 4.44, 36.52], [1.88, 3.04, 35.19], [1.88, 5.84, 35.19], [4.31, 4.44, 33.82], [3.09, 2.22, 33.07], [0.67, 2.22, 33.07], [1.88, 4.44, 32.29], [4.3, 3.04, 30.92], [4.3, 5.84, 30.92], [1.87, 4.44, 29.52], [0.66, 2.22, 28.78], [3.1, 2.21, 28.76], [4.3, 4.44, 27.92], [1.88, 3.04, 26.73], [1.88, 5.83, 26.73], [4.3, 0.01, 37.82], [3.09, 6.66, 37.37], [0.67, 6.66, 37.37], [1.88, 0.0, 36.52], [4.3, 7.47, 35.19], [4.3, 1.4, 35.19], [1.88, 0.0, 33.82], [0.67, 6.66, 33.07], [3.1, 6.66, 33.07], [4.31, 0.0, 32.29], [1.88, 7.47, 30.91], [1.88, 1.4, 30.91], [4.32, 0.0, 29.52], [3.1, 6.67, 28.76], [0.66, 6.66, 28.78], [1.93, 0.0, 27.9], [4.36, 7.5, 26.65], [4.36, 1.37, 26.65]], "largest_force_eV_per_A": 0.043}, "run_times": ["structure search with the learned potential PET-MAD and D3 (106 atoms): 338 s on 16 vCPUs (AMD EPYC).", "r²SCAN+rVV10 potentials and edges of a bulk crystal in our DFT code (10 atoms): 12 s on 16 vCPUs (AMD EPYC).", "HSE06 band edges of a bulk crystal in our DFT code (10 atoms): 7 s on 16 vCPUs (AMD EPYC).", "r²SCAN+rVV10 relaxation of a slab in our DFT code, 7 runs (36 to 106 atoms): 53 to 279 s each on 16 vCPUs (Intel Xeon).", "r²SCAN+rVV10 single point of a slab in our DFT code, 7 runs (36 to 106 atoms): 54 to 285 s each on 16 vCPUs (Intel Xeon)."]}